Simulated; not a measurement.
{"series": "Local modes of C_S in bulk 2H-WS₂, by charge", "what_changes": "the charge", "about": "These values are gathered from the members' own records, and the series may have further members that aren't given here. A pair of members is compared in the methods that have both. The methods disagree on it if two put it in opposite orders, each by more than any stated margin, and it's otherwise too close to tell if one is within that margin. Signs are counted likewise. A percentage is null where the mean size is within the margin. Agreement between methods doesn't show that they're right.", "quantities": [{"quantity": "the harmonic wavenumber of the highest local vibrational mode of the defect's light atoms and their neighbours, in cm⁻¹", "methods_and_checks": ["Plane-wave PAW DFT in VASP, by finite displacements, in cells of 64 to 224 sites. Each method relaxes the defect itself, on one fixed lattice. A mode counts as local only outside the host's phonon bands, so a defect with none may still vibrate faster than one whose mode lies in a gap between them. Another method's value is for the mode that is highest in r²SCAN, though it may not be that method's own highest. It's r²SCAN's value times their ratio, which may be from a smaller cell or fewer k-points. A small v is a vacancy. For modes of heavier atoms, r²SCAN passed a check against 45 measured lines in semiconductors, with none in an oxide. It found no mode for one. Its harmonic values of the rest were 2.0% off on average and 9% at worst, and its changes between defects in one host were 8% off, with the right sign in 269 of the 270 that were over 3%. HSE06 was about 2% off, and PBEsol and RPBE 3 to 4% too low."], "members": [{"member": "-2", "note": "In r²SCAN it lies 43% above the host's phonon bands. The light atom with the largest share is C (96%), which is nearest to W at 2.03 Å and W at 2.03 Å.", "r²SCAN": 641.0, "HSE06": 644.0, "PBEsol": 633.0, "RPBE": 627.0}, {"member": "-1", "note": "In r²SCAN it lies 41% above the host's phonon bands. The light atom with the largest share is C (96%), which is nearest to W at 2.05 Å and W at 2.05 Å.", "r²SCAN": 632.0, "HSE06": 633.0, "PBEsol": 627.0, "RPBE": 620.0}, {"member": "0", "note": "In r²SCAN it lies 47% above the host's phonon bands. The light atom with the largest share is C (96%), which is nearest to W at 2.02 Å and W at 2.02 Å.", "r²SCAN": 661.0, "HSE06": 666.0, "PBEsol": 653.0, "RPBE": 647.0}], "agreement": {"margin": 10.0, "all methods": {"on_each_member's_sign": {"agree": 3, "disagree": 0}, "on_each_pair's_order": {"agree": 2, "disagree": 0, "too_close_to_tell": 1}}, "HSE06 against r²SCAN": {"on_each_member's_sign": {"agree": 3, "disagree": 0}, "on_each_pair's_order": {"agree": 2, "disagree": 0, "too_close_to_tell": 1}, "mean_difference": 3.0, "mean_absolute_difference_as_percent_of_the_mean_size": 0.5, "mean_absolute_difference_in_changes_between_members_as_percent_of_their_mean_size": 13.8}, "PBEsol against r²SCAN": {"on_each_member's_sign": {"agree": 3, "disagree": 0}, "on_each_pair's_order": {"agree": 2, "disagree": 0, "too_close_to_tell": 1}, "mean_difference": -7.0, "mean_absolute_difference_as_percent_of_the_mean_size": 1.1, "mean_absolute_difference_in_changes_between_members_as_percent_of_their_mean_size": 10.3}, "RPBE against r²SCAN": {"on_each_member's_sign": {"agree": 3, "disagree": 0}, "on_each_pair's_order": {"agree": 2, "disagree": 0, "too_close_to_tell": 1}, "mean_difference": -13.3, "mean_absolute_difference_as_percent_of_the_mean_size": 2.1, "mean_absolute_difference_in_changes_between_members_as_percent_of_their_mean_size": 6.9}}}]}